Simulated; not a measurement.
{"formula": "Ca3In2P4", "space_group": "C2/c", "property": "Bader charges", "method": {"name": "r²SCAN, with Bader's analysis of the density", "program": "our DFT code", "known_error": "In our tests on over 100 crystals, our DFT code's and VASP's mean charges of an element differed by 0.01 e in the median, and by about 0.3 e at most, in perchlorates, where our DFT code's match a calculation with all the electrons."}, "notes": ["Sites are numbered by element in the order of the structure's list, and are given only where an element's atoms differ by 0.05 e or more.", "A Bader charge is not an oxidation state: in a salt it's usually smaller, and in an alloy it also counts how the atoms share the space.", "Our own script averages the atoms' charges, and gives any maximum of the density on a bond between two like atoms of a non-metal or metalloid to those atoms.", "The remaining notes are on the crystal's structure and ground state.", "The gap in r²SCAN is typically 20 to 30% too narrow, by our tests."], "caution": "The crystal's structure or ground state is in some doubt; see the notes after the results.", "structure": {"cell": {"a": 12.874, "b": 10.026, "c": 7.003, "beta": 90.99}, "sites": [["Ca", "4e", 0, 0.0962, 0.25], ["Ca", "8f", 0.1222, 0.3769, 0.0237], ["In", "8f", 0.1952, 0.1245, 0.5985], ["P", "8f", 0.1073, 0.3346, 0.4515], ["P", "8f", 0.1455, 0.0976, 0.9455]], "relaxed_in": "r²SCAN", "starting_structure": "a guess, made by putting other elements into another crystal's structure, and relaxing or resizing it with learned potentials"}, "values": {"mean_charges_e": {"Ca": 1.47, "In": 0.85, "P": -1.52}, "charges_of_unlike_sites_e": {"P1": -1.55, "P2": -1.5}, "mean_basin_volumes_Å3": {"Ca": 14.8, "In": 20.5, "P": 35.2}}, "ground_state": {"method": "r²SCAN", "program": "our DFT code", "energy_above_hull_meV_per_atom": 44, "magnetic_order": "none"}, "notes_on_the_results": {"notes": ["The remaining notes are on the crystal's structure and ground state.", "The crystal lies 44 meV per atom above another structure of this formula, one built by analogy with a form of Ca₃In₂As₄, in space group Pnnm."]}, "run_times": {"this_property": ["Our DFT code, r²SCAN single point with Bader charges (18 atoms, 90 k-points): 12 s on 16 vCPUs (AMD EPYC)."]}}